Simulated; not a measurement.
{"material": "amorphous Si₁₈S₈₂", "family": "chalcogenide glasses", "design": {"Ge": 0, "As": 0, "Sb": 0, "Si": 18, "Ga": 0, "chalcogens": {"S": 100}}, "nominal_atomic_percent": {"Si": 18, "S": 82.0}, "method": "One small cell of this glass, which a learned potential quenched from the melt. r²SCAN-D3 in the DFT code relaxed the atoms without spin, in a cell whose volume the potential had set, and HSE06 was run on the result. A gap lies between a cell's highest filled and lowest empty levels at Γ. The gap without tail states leaves about four orbitals per hundred atoms out of each band. The formation energy is from the elements' crystals, with no correction. The quench is many orders of magnitude faster than any real melt's, and the glass has no hydrogen or pores, so a deposited film may be denser or lighter. This composition may crystallise or unmix when it is really melted. In tests r²SCAN-D3 lowered the potential's resting cells by 20 to 75 meV/atom, so the potential's structures are approximate.", "check_against_measurements": "None of these values has been checked against measurements.", "atoms_in_the_cell": {"S": 65, "Si": 14}, "shows_crystalline_order": false, "formation_energy_ev_per_atom": -0.306, "r2scan_gap_ev": 2.132, "r2scan_gap_without_tail_states_ev": 2.66, "hse06_gap_ev": 2.949, "hse06_gap_without_tail_states_ev": 3.479, "relaxation": {"converged": true, "steps": 34, "energy_change_ev": -2.672, "largest_force_left_ev_per_angstrom": 0.051}, "structure_from_the_learned_potential": {"cubic_cell_side_angstrom": 13.3, "positions_angstrom": {"S": [[9.461, 0.668, 9.152], [3.799, 2.615, 2.232], [4.824, 2.291, 3.96], [0.859, 8.784, 1.39], [10.706, 0.842, 4.068], [0.632, 0.294, 3.116], [10.583, 3.972, 7.65], [7.912, 2.557, 4.887], [7.626, 10.667, 0.806], [6.443, 3.563, 3.817], [6.986, 1.234, 11.532], [1.186, 5.232, 11.096], [9.494, 11.869, 6.429], [9.487, 6.821, 9.01], [4.845, 4.075, 11.835], [5.807, 6.105, 7.399], [2.466, 12.357, 9.66], [4.936, 8.57, 9.471], [7.556, 9.161, 7.267], [6.974, 12.603, 3.333], [3.833, 12.404, 11.209], [1.785, 6.553, 8.246], [5.896, 11.146, 4.345], [7.327, 5.942, 12.551], [6.005, 6.801, 9.333], [9.444, 4.754, 9.17], [11.458, 12.884, 11.482], [0.825, 11.567, 3.549], [12.927, 10.843, 8.924], [11.869, 9.782, 12.197], [1.34, 10.661, 10.08], [8.766, 6.312, 5.519], [5.858, 7.763, 4.531], [6.458, 2.435, 8.371], [10.263, 4.386, 12.63], [0.776, 2.87, 5.998], [0.808, 2.248, 9.976], [2.256, 5.728, 6.411], [11.032, 8.837, 6.625], [3.008, 8.213, 12.015], [12.146, 1.912, 0.781], [2.539, 3.737, 6.706], [3.543, 0.894, 12.207], [9.019, 9.514, 3.975], [2.706, 5.487, 1.102], [4.897, 8.906, 11.474], [8.688, 1.926, 1.388], [11.789, 5.509, 6.96], [0.773, 1.066, 6.948], [3.545, 10.564, 1.427], [6.566, 12.328, 1.355], [4.541, 2.056, 9.101], [2.667, 5.36, 9.668], [11.088, 11.9, 1.615], [6.341, 4.236, 13.263], [6.626, 9.032, 1.573], [0.91, 12.18, 0.072], [9.611, 10.359, 9.599], [9.13, 5.928, 0.173], [4.003, 6.988, 1.733], [10.468, 4.146, 2.941], [2.549, 4.217, 2.693], [13.087, 4.06, 10.208], [6.783, 12.202, 8.741], [12.881, 1.34, 8.582]], "Si": [[9.383, 2.357, 3.365], [7.065, 7.379, 6.228], [12.166, 11.684, 13.087], [10.204, 6.928, 6.981], [11.449, 11.001, 10.488], [9.205, 9.797, 6.081], [10.407, 3.137, 1.051], [2.929, 8.619, 0.831], [7.358, 0.837, 9.471], [8.9, 12.041, 8.476], [1.441, 10.824, 1.629], [11.923, 0.447, 2.341], [5.048, 2.029, 11.188], [6.914, 9.373, 3.67]]}}, "structure_relaxed_by_dft": {"cubic_cell_side_angstrom": 13.3, "positions_angstrom": {"S": [[9.498, 0.868, 8.908], [3.832, 2.545, 2.12], [4.447, 2.539, 4.077], [0.771, 8.832, 1.357], [10.571, 1.006, 4.293], [0.505, 0.137, 3.572], [10.27, 3.571, 7.208], [7.599, 2.182, 4.833], [8.224, 10.041, 0.58], [6.169, 3.623, 4.379], [6.873, 1.127, 11.246], [1.176, 6.089, 10.756], [9.864, 11.639, 6.587], [9.746, 5.982, 9.354], [4.622, 3.82, 11.776], [5.051, 6.898, 7.491], [2.745, 11.619, 9.34], [6.022, 8.19, 10.463], [7.443, 9.308, 7.336], [7.643, 12.35, 2.735], [3.753, 12.102, 11.041], [1.052, 7.4, 7.768], [6.407, 11.226, 3.993], [7.503, 4.934, 11.884], [6.015, 6.469, 9.262], [10.122, 3.918, 9.244], [11.648, 13.273, 11.655], [0.6, 11.375, 3.689], [12.68, 11.089, 8.98], [11.795, 10.083, 12.313], [1.147, 10.384, 9.813], [8.261, 6.059, 6.079], [5.857, 7.941, 4.505], [6.498, 2.676, 8.199], [10.647, 4.431, 12.847], [0.885, 3.064, 5.847], [0.747, 2.846, 10.333], [1.66, 6.4, 5.967], [10.833, 8.429, 7.238], [3.09, 8.376, 12.175], [12.326, 2.166, 1.34], [2.361, 4.565, 6.222], [3.323, 0.734, 11.71], [9.309, 9.142, 4.24], [2.874, 5.494, 0.812], [5.11, 7.672, 12.177], [8.788, 1.862, 1.326], [11.482, 5.114, 6.572], [1.288, 1.624, 7.214], [3.555, 10.495, 1.765], [7.175, 11.778, 0.827], [4.596, 1.998, 8.754], [2.387, 6.806, 9.172], [11.051, 12.114, 1.704], [6.107, 3.913, 13.168], [7.108, 8.619, 1.626], [1.012, 12.272, 0.28], [9.402, 10.855, 10.07], [8.948, 5.673, 13.037], [3.796, 6.997, 1.996], [10.025, 4.259, 3.087], [2.31, 3.991, 2.015], [13.146, 4.761, 10.093], [6.823, 12.408, 8.332], [13.281, 1.731, 8.827]], "Si": [[9.143, 2.334, 3.381], [6.764, 7.537, 6.389], [12.23, 11.967, 13.235], [9.991, 6.475, 7.275], [11.389, 11.383, 10.68], [9.298, 9.597, 6.328], [10.448, 3.216, 1.269], [2.867, 8.632, 0.99], [7.38, 0.992, 9.168], [8.939, 12.157, 8.441], [1.434, 10.821, 1.786], [11.879, 0.535, 2.663], [4.923, 1.879, 10.874], [7.264, 9.3, 3.651]]}}, "run_times": ["a learned potential's quench at 0.5 K/ps in LAMMPS, 4 melts to a run, 4 runs (400 atoms): 5,530 to 6,713 s each on 4 vCPUs (AMD EPYC).", "a learned potential's quench of 6 small cells in LAMMPS (79 atoms): 239 s on 4 vCPUs (AMD EPYC).", "r²SCAN-D3 relaxation, 6 runs (78 to 82 atoms): 132 to 233 s each on 16 vCPUs (AMD EPYC).", "r²SCAN-D3 single point, 6 runs (78 to 82 atoms): 6 to 12 s each on 16 vCPUs (AMD EPYC).", "HSE06 single point, 6 runs (78 to 82 atoms): 14 to 61 s each on 16 vCPUs (AMD EPYC, Intel Xeon)."]}